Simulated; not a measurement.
{"material": "P2₁/m ZrSe₃(001) on P-3m1 Ge₂Sb₂Te₅(0001)", "family": "junctions of semiconductors and insulators", "design": {"substrate": "Ge2Sb2Te5", "film": "ZrSe3", "fit": 1}, "method": "One abrupt interface between two stoichiometric slabs in vacuum, at 0 K, with the film strained to the substrate. Indices are on the axes of each space group's standard setting. Each crystal was relaxed beforehand in r²SCAN+rVV10 in VASP. The learned potential PET-MAD ranked its faces and endings, and with D3 chose the arrangement, and but for magnetic metals and some other magnets set the film's thinning and inner displacements and each slab's far face, which DFT holds as they are. r²SCAN+rVV10 in our DFT code (PAW, 480 eV, dipole correction) relaxed up to 6 Å on each side of the interface, and the same atoms of each slab alone, for up to three pairs of endings. The values are those of the pair with the highest work of separation less the cost of its two cuts, which is the potential's less what the bare slabs gain in DFT. Band edges are those of the unstrained bulk crystals in HSE06, plus any spin–orbit shift from r²SCAN in VASP, lined up by the atoms' potentials in each slab's middle, and followed to the interface along any field there.", "check_against_measurements": {"summary": "The valence offsets were compared with published measurements on 103 pairs, whatever face was measured, and the conduction offsets on 40, many of them derived from measured gaps. They were 0.91 and 0.93 eV off (root mean square). Half of the valence offsets were within 0.38 eV, but 19 missed by over 1 eV, and the worst by 3.9 eV. Sorted afterwards, those with a face that is said to be made neutral by a partly filled plane, or with a warning of a field, did no better than predicting no change, and those with a gap of over 6 eV were about 1.2 eV off. The work and the dipole are unchecked. About a fifth of the library was added after this comparison: most of its magnets, ordered alloys and semimetals, every crystal of over 24 atoms, and those with Pr, Nd or a noble gas.", "properties": {"valence offset": {"bar": "missed, with a mean error in a change of 0.92 eV, against a bar of 0.35 and 1.76 for predicting no change", "least_change_taken_as_resolved": "0.95 eV"}, "conduction offset": {"bar": "missed, with a mean error in a change of 0.70 eV, against a bar of 0.35 and 1.42 for predicting no change", "least_change_taken_as_resolved": "0.95 eV"}}}, "warnings": ["Spin–orbit coupling may close or invert Ge₂Sb₂Te₅'s gap, which these edges don't allow for, so they may be out by a few tenths of an eV.", "Ge₂Sb₂Te₅ is a small ordered cell, which stands for a crystal whose mixed atoms are usually disordered. Its gap and band edges may differ from a random one's by a few tenths of an eV.", "Nothing tests how far the two crystals would react in time, or whether this interface could be grown. Other faces, endings or oxygen contents can give very different values."], "caution": "Some of these results are doubtful; see the notes after them.", "substrate": {"formula": "Ge2Sb2Te5", "space_group": "P-3m1", "lattice_lengths_A": [4.243, 4.243, 17.33], "face": "(0001)", "cells_in_the_ending": 1, "outer_planes_before_relaxing": "Te, Sb at 1.7 Å", "on_the_relaxed_bare_face": "each element's outermost atom lies at a depth of 0.0 Å for Te, 1.7 Å for Sb and 5.4 Å for Ge", "hse06_gap_eV": 0.33, "r2scan_rvv10_gap_without_spin_orbit_coupling_eV": 0.37, "spin_orbit_coupling_included": true, "bare_ionisation_energy_eV": 4.66, "bare_electron_affinity_eV": 4.33}, "film": {"formula": "ZrSe3", "space_group": "P2_1/m", "lattice_lengths_A": [5.418, 3.761, 9.544], "face": "(001)", "cells_in_the_ending": 1, "outer_planes_before_relaxing": "Se₂, Zr at 1.7 Å, Se at 2.6 Å", "on_the_relaxed_bare_face": "each element's outermost atom lies at a depth of 0.0 Å for Se and 1.7 Å for Zr", "note": "The lattice lengths are the unstrained crystal's, and the bare levels the strained film's.", "hse06_gap_eV": 0.95, "r2scan_rvv10_gap_without_spin_orbit_coupling_eV": 0.56, "spin_orbit_coupling_included": true, "bare_ionisation_energy_eV": 5.6, "bare_electron_affinity_eV": 4.65}, "fit": "4 cells of ZrSe₃(001) on 5 of Ge₂Sb₂Te₅(0001), with [010] along [1-100], in 78.0 Å² and 186 atoms; the film is strained by −2.1% and −2.3% in the plane and +2.2% along its normal", "values": {"valence_offset_eV": -0.64, "conduction_offset_eV": -0.02, "work_of_separation_J_per_m2": 0.32, "shortest_distance_across_A": 3.78, "interface_dipole_eV": 0.3, "alignment": "between types I and II, as the two conduction edges are nearly level"}, "standard_errors": {"valence_offset_eV": 0.2, "conduction_offset_eV": 0.2, "interface_dipole_eV": 0.2}, "definitions": {"valence_offset_eV": "The film's valence edge less the substrate's.", "conduction_offset_eV": "The film's conduction edge less the substrate's.", "work_of_separation_J_per_m2": "The energy to part the interface into two relaxed slabs, with the film still strained.", "shortest_distance_across_A": "The shortest distance between an atom of the substrate and one of the film.", "interface_dipole_eV": "How far joining raises the film's levels against the substrate's, from where a common vacuum level puts them.", "standard_errors": "Rough allowances for tied endings, a field in a slab, charge in r²SCAN's bands or a semimetal's gap on the k-mesh. They aren't statistical, and leave out the method's own error."}, "search": ["the learned potential PET-MAD, with D3's dispersion, relaxed 32 placings, and has a work of separation of 0.33 J/m² for this one", "Ge₂Sb₂Te₅ ends, before relaxing and in one cell of its face, in Te, Sb at 1.7 Å", "ZrSe₃ ends, before relaxing and in one cell of its face, in Se₂, Zr at 1.7 Å, Se at 2.6 Å"], "other_endings": [], "bonding": "shortest distance across 3.78 Å (Se–Te, the film's atom first); contacts within 1.17 times their covalent radii and 0.7 Å of both atoms' shortest: none", "structure": {"cell_A": [[0.0, 7.35, 0.0], [-10.608, -3.675, 0.0], [0.0, 0.0, 76.8]], "symbols": "Te Sb Te Ge Te Ge Te Sb Te Te Sb Te Ge Te Ge Te Sb Te Te Sb Te Ge Te Ge Te Sb Te Te Sb Te Ge Te Ge Te Sb Te Te Sb Te Ge Te Ge Te Sb Te Te Sb Te Ge Te Ge Te Sb Te Te Sb Te Ge Te Ge Te Sb Te Te Sb Te Ge Te Ge Te Sb Te Te Sb Te Ge Te Ge Te Sb Te Te Sb Te Ge Te Ge Te Sb Te Se Se Zr Se Se Zr Se Se Se Se Zr Se Se Zr Se Se Se Se Zr Se Se Zr Se Se Se Se Zr Se Se Zr Se Se Se Se Zr Se Se Zr Se Se Se Se Zr Se Se Zr Se Se Se Se Zr Se Se Zr Se Se Se Se Zr Se Se Zr Se Se Se Se Zr Se Se Zr Se Se Se Se Zr Se Se Zr Se Se Se Se Zr Se Se Zr Se Se Se Se Zr Se Se Zr Se Se", "substrate_atoms": 90, "positions_from_the_learned_potential_A": [[-6.36, 1.23, 8.16], [-8.48, 0.0, 9.87], [-8.48, 2.45, 11.88], [-6.36, 1.22, 13.54], [-8.49, -0.0, 15.26], [-8.49, 2.45, 16.98], [-6.36, 1.22, 18.64], [-8.49, -0.0, 20.67], [-8.49, 2.45, 22.37], [-6.36, 1.22, 25.48], [-8.49, -0.0, 27.19], [-8.49, 2.45, 29.21], [-6.36, 1.22, 30.87], [-8.49, -0.0, 32.59], [-8.49, 2.45, 34.31], [-6.37, 1.22, 35.95], [-8.49, 0.01, 37.98], [-8.49, 2.45, 39.66], [-2.12, 1.23, 8.16], [-4.24, 0.0, 9.87], [-4.24, 2.45, 11.88], [-2.12, 1.22, 13.54], [-4.24, -0.0, 15.26], [-4.24, 2.45, 16.98], [-2.12, 1.22, 18.64], [-4.24, -0.0, 20.67], [-4.24, 2.45, 22.37], [-2.12, 1.22, 25.48], [-4.24, -0.0, 27.19], [-4.24, 2.45, 29.21], [-2.12, 1.22, 30.87], [-4.24, -0.0, 32.59], [-4.24, 2.45, 34.31], [-2.12, 1.23, 35.96], [-4.25, 0.01, 37.98], [-4.27, 2.45, 39.69], [-4.24, 4.9, 8.16], [-6.36, 3.68, 9.87], [-6.36, -1.22, 11.88], [-4.24, 4.9, 13.54], [-6.36, 3.67, 15.26], [-6.36, -1.22, 16.98], [-4.24, 4.9, 18.64], [-6.36, 3.67, 20.67], [-6.36, -1.22, 22.37], [-4.24, 4.9, 25.48], [-6.36, 3.67, 27.19], [-6.36, -1.22, 29.21], [-4.24, 4.9, 30.87], [-6.36, 3.67, 32.59], [-6.36, -1.22, 34.31], [-4.24, 4.9, 35.96], [-6.37, 3.68, 37.98], [-6.37, -1.23, 39.66], [-8.48, -2.45, 8.16], [-10.6, -3.67, 9.87], [-10.61, -1.22, 11.88], [-8.49, -2.45, 13.54], [0.0, 0.0, 15.26], [0.0, 2.45, 16.98], [-8.49, -2.45, 18.64], [0.0, 0.0, 20.67], [0.0, 2.45, 22.37], [-8.49, -2.45, 25.48], [0.0, 0.0, 27.19], [0.0, 2.45, 29.21], [-8.49, -2.45, 30.87], [0.0, 0.0, 32.59], [0.0, 2.45, 34.31], [-8.49, -2.45, 35.95], [-10.61, -3.66, 37.98], [-10.6, -1.22, 39.69], [-10.6, 1.23, 8.16], [-2.12, 3.68, 9.87], [-2.12, 6.13, 11.88], [0.0, 4.9, 13.54], [-2.12, 3.67, 15.26], [-2.12, 6.12, 16.98], [0.0, 4.9, 18.64], [-2.12, 3.67, 20.67], [-2.12, 6.12, 22.37], [0.0, 4.9, 25.48], [-2.12, 3.67, 27.19], [-2.12, 6.12, 29.21], [0.0, 4.9, 30.87], [-2.12, 3.67, 32.59], [-2.12, 6.12, 34.31], [-0.01, 4.9, 35.96], [-2.13, 3.68, 37.99], [-2.13, 6.14, 39.66], [-3.13, 6.14, 68.64], [-6.09, -1.19, 68.64], [-7.26, 0.64, 66.98], [-4.61, 0.64, 65.97], [-7.26, -1.2, 64.96], [-4.61, -1.2, 63.97], [-5.79, 0.75, 62.31], [-3.45, 0.53, 62.27], [-7.21, -1.1, 58.99], [-4.87, -1.3, 58.96], [-6.05, 0.64, 57.3], [-3.4, 0.64, 56.31], [-6.05, -1.2, 55.28], [-3.4, 6.15, 54.3], [-4.58, 0.75, 52.63], [-7.55, 0.53, 52.6], [-6.0, -1.1, 49.32], [-3.66, 6.05, 49.29], [-4.84, 0.64, 47.62], [-7.49, 0.64, 46.63], [-4.84, -1.2, 45.62], [-7.49, -1.2, 44.63], [-3.37, 0.65, 42.97], [-6.31, 0.64, 42.96], [-8.44, 2.47, 68.64], [-0.79, 6.16, 68.64], [-1.96, 0.64, 66.98], [-9.91, -3.03, 65.97], [-1.96, 6.15, 64.96], [-9.91, 2.48, 63.97], [-0.49, 0.75, 62.31], [-8.76, 4.21, 62.27], [-1.9, 6.25, 58.99], [-10.17, 2.37, 58.96], [-0.74, 0.64, 57.3], [-8.7, 4.31, 56.31], [-0.75, 6.15, 55.28], [-8.7, 2.48, 54.3], [-9.89, -2.93, 52.63], [-2.25, 0.53, 52.6], [-0.69, 6.25, 49.32], [-8.96, 2.37, 49.29], [-10.14, -3.04, 47.62], [-2.18, 0.64, 46.63], [-10.14, 2.48, 45.62], [-2.18, 6.15, 44.63], [-8.67, 4.34, 42.96], [-1.0, 0.63, 42.97], [-3.13, 2.47, 68.64], [-6.09, 2.49, 68.64], [-7.26, 4.31, 66.98], [-4.61, 4.32, 65.97], [-7.26, 2.48, 64.96], [-4.61, 2.48, 63.97], [-5.79, 4.42, 62.31], [-3.45, 4.21, 62.27], [-7.21, 2.57, 58.99], [-4.87, 2.37, 58.96], [-6.05, 4.31, 57.3], [-3.4, 4.31, 56.31], [-6.05, 2.47, 55.28], [-3.4, 2.48, 54.3], [-4.58, 4.42, 52.63], [-7.55, 4.21, 52.6], [-6.0, 2.57, 49.32], [-3.66, 2.37, 49.29], [-4.84, 4.31, 47.62], [-7.49, 4.32, 46.63], [-4.84, 2.47, 45.62], [-7.49, 2.48, 44.63], [-3.37, 4.33, 42.97], [-6.3, 4.29, 42.98], [-8.44, -1.21, 68.64], [-0.79, 2.49, 68.64], [-1.96, 4.31, 66.98], [-9.91, 0.64, 65.97], [-1.96, 2.48, 64.96], [-9.91, -1.2, 63.97], [-0.49, 4.42, 62.31], [-8.76, 0.53, 62.27], [-1.9, 2.57, 58.99], [-10.17, -1.3, 58.96], [-0.74, 4.31, 57.3], [-8.7, 0.64, 56.31], [-0.75, 2.47, 55.28], [-8.7, -1.2, 54.3], [-9.89, 0.75, 52.63], [-2.25, 4.21, 52.6], [-0.69, 2.57, 49.32], [-8.96, -1.3, 49.29], [-10.14, 0.64, 47.62], [-2.18, 4.31, 46.63], [-10.14, -1.2, 45.62], [-2.19, 2.48, 44.63], [-8.67, 0.64, 42.97], [-1.0, 4.31, 42.97]], "relaxed_positions_A": [[-6.36, 1.23, 8.16], [-8.48, 0.0, 9.87], [-8.48, 2.45, 11.88], [-6.36, 1.22, 13.54], [-8.49, 0.0, 15.26], [-8.49, 2.45, 16.98], [-6.36, 1.22, 18.64], [-8.49, 0.0, 20.67], [-8.49, 2.45, 22.37], [-6.36, 1.22, 25.48], [-8.49, 0.0, 27.19], [-8.49, 2.45, 29.21], [-6.36, 1.22, 30.87], [-8.49, 0.0, 32.59], [-8.49, 2.45, 34.31], [-6.37, 1.23, 35.97], [-8.49, 0.01, 37.99], [-8.49, 2.47, 39.68], [-2.12, 1.23, 8.16], [-4.24, 0.0, 9.87], [-4.24, 2.45, 11.88], [-2.12, 1.22, 13.54], [-4.24, 0.0, 15.26], [-4.24, 2.45, 16.98], [-2.12, 1.22, 18.64], [-4.24, 0.0, 20.67], [-4.24, 2.45, 22.37], [-2.12, 1.22, 25.48], [-4.24, 0.0, 27.19], [-4.24, 2.45, 29.21], [-2.12, 1.22, 30.87], [-4.24, 0.0, 32.59], [-4.24, 2.45, 34.31], [-2.12, 1.24, 35.97], [-4.25, 0.02, 37.99], [-4.26, 2.47, 39.7], [-4.24, 4.9, 8.16], [-6.36, 3.68, 9.87], [-6.36, -1.22, 11.88], [-4.24, 4.9, 13.54], [-6.36, 3.67, 15.26], [-6.36, -1.22, 16.98], [-4.24, 4.9, 18.64], [-6.36, 3.67, 20.67], [-6.36, -1.22, 22.37], [-4.24, 4.9, 25.48], [-6.36, 3.67, 27.19], [-6.36, -1.22, 29.21], [-4.24, 4.9, 30.87], [-6.36, 3.67, 32.59], [-6.36, -1.22, 34.31], [-4.24, 4.91, 35.97], [-6.37, 3.69, 37.99], [-6.37, -1.21, 39.68], [-8.48, -2.45, 8.16], [-10.6, -3.67, 9.87], [-10.61, -1.22, 11.88], [-8.49, -2.45, 13.54], [0.0, 0.0, 15.26], [0.0, 2.45, 16.98], [-8.49, -2.45, 18.64], [0.0, 0.0, 20.67], [0.0, 2.45, 22.37], [-8.49, -2.45, 25.48], [0.0, 0.0, 27.19], [0.0, 2.45, 29.21], [-8.49, -2.45, 30.87], [0.0, 0.0, 32.59], [0.0, 2.45, 34.31], [-8.49, -2.44, 35.97], [-10.61, -3.66, 37.99], [-10.6, -1.2, 39.71], [-10.6, 1.23, 8.16], [-2.12, 3.68, 9.87], [-2.12, 6.13, 11.88], [0.0, 4.9, 13.54], [-2.12, 3.67, 15.26], [-2.12, 6.12, 16.98], [0.0, 4.9, 18.64], [-2.12, 3.67, 20.67], [-2.12, 6.12, 22.37], [0.0, 4.9, 25.48], [-2.12, 3.67, 27.19], [-2.12, 6.12, 29.21], [0.0, 4.9, 30.87], [-2.12, 3.67, 32.59], [-2.12, 6.12, 34.31], [-0.01, 4.91, 35.98], [-2.12, 3.69, 38.01], [-2.13, 6.15, 39.68], [-3.13, 6.14, 68.65], [-6.09, -1.19, 68.65], [-7.26, 0.64, 66.99], [-4.61, 0.64, 65.98], [-7.26, -1.2, 64.98], [-4.61, -1.19, 63.98], [-5.79, 0.75, 62.32], [-3.45, 0.54, 62.28], [-7.2, -1.1, 59.0], [-4.86, -1.3, 58.97], [-6.05, 0.64, 57.31], [-3.39, 0.64, 56.32], [-6.05, -1.2, 55.3], [-3.4, 6.16, 54.31], [-4.58, 0.75, 52.65], [-7.55, 0.54, 52.61], [-6.0, -1.1, 49.33], [-3.66, 6.05, 49.3], [-4.84, 0.64, 47.64], [-7.49, 0.64, 46.65], [-4.84, -1.2, 45.62], [-7.48, -1.2, 44.63], [-3.37, 0.63, 42.98], [-6.31, 0.66, 42.98], [-8.43, 2.47, 68.65], [-0.78, 6.16, 68.65], [-1.96, 0.64, 66.99], [-9.91, -3.03, 65.98], [-1.96, 6.15, 64.98], [-9.91, 2.48, 63.98], [-0.49, 0.75, 62.32], [-8.76, 4.21, 62.28], [-1.9, 6.25, 59.0], [-10.17, 2.38, 58.97], [-0.74, 0.64, 57.31], [-8.7, 4.32, 56.32], [-0.75, 6.15, 55.3], [-8.7, 2.48, 54.31], [-9.89, -2.93, 52.65], [-2.24, 0.54, 52.61], [-0.69, 6.25, 49.33], [-8.96, 2.38, 49.3], [-10.14, -3.04, 47.64], [-2.18, 0.64, 46.65], [-10.14, 2.48, 45.62], [-2.18, 6.15, 44.64], [-8.67, 4.32, 42.98], [-1.0, 0.64, 42.98], [-3.13, 2.47, 68.65], [-6.09, 2.49, 68.65], [-7.26, 4.32, 66.99], [-4.61, 4.32, 65.98], [-7.26, 2.48, 64.98], [-4.61, 2.48, 63.98], [-5.79, 4.42, 62.32], [-3.45, 4.21, 62.28], [-7.2, 2.58, 59.0], [-4.86, 2.38, 58.97], [-6.05, 4.31, 57.31], [-3.39, 4.32, 56.32], [-6.05, 2.48, 55.3], [-3.4, 2.48, 54.31], [-4.58, 4.42, 52.65], [-7.55, 4.21, 52.61], [-6.0, 2.58, 49.33], [-3.66, 2.38, 49.3], [-4.84, 4.31, 47.64], [-7.49, 4.31, 46.65], [-4.84, 2.48, 45.62], [-7.5, 2.48, 44.63], [-3.36, 4.32, 42.98], [-6.31, 4.31, 42.98], [-8.43, -1.21, 68.65], [-0.78, 2.49, 68.65], [-1.96, 4.32, 66.99], [-9.91, 0.64, 65.98], [-1.96, 2.48, 64.98], [-9.91, -1.19, 63.98], [-0.49, 4.42, 62.32], [-8.76, 0.54, 62.28], [-1.9, 2.58, 59.0], [-10.17, -1.3, 58.97], [-0.74, 4.31, 57.31], [-8.7, 0.64, 56.32], [-0.75, 2.48, 55.3], [-8.7, -1.19, 54.31], [-9.89, 0.75, 52.65], [-2.24, 4.21, 52.61], [-0.69, 2.58, 49.33], [-8.96, -1.3, 49.3], [-10.14, 0.64, 47.64], [-2.18, 4.31, 46.65], [-10.14, -1.2, 45.62], [-2.19, 2.48, 44.63], [-8.67, 0.62, 42.98], [-1.0, 4.32, 42.98]], "largest_force_eV_per_A": 0.017}, "notes_on_the_results": {"warnings": ["In r²SCAN's narrower gaps the two crystals' bands overlap, so charge that passes between them may make the offsets too small."]}, "run_times": ["structure search with the learned potential PET-MAD and D3 (186 atoms): 340 s on 16 vCPUs (AMD EPYC).", "r²SCAN+rVV10 potentials and edges of a bulk crystal in our DFT code, 2 runs (8 to 9 atoms): 9 to 10 s each on 16 vCPUs (AMD EPYC).", "HSE06 band edges of a bulk crystal in our DFT code, 2 runs (8 to 9 atoms): 9 to 17 s each on 16 vCPUs (AMD EPYC).", "r²SCAN+rVV10 relaxation of a slab in our DFT code, 3 runs (90 to 186 atoms): 52 to 1,041 s each on 16 vCPUs (AMD EPYC, Intel Xeon).", "r²SCAN+rVV10 single point of a slab in our DFT code, 3 runs (90 to 186 atoms): 92 to 801 s each on 16 vCPUs (AMD EPYC, Intel Xeon)."]}